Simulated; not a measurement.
{"material": "amorphous Si₉₅Sr₅ oxynitride with 13% N", "family": "silicate, aluminate and oxynitride glasses", "design": {"Al": 0, "Mg": 0, "Sr": 5, "La": 0, "Y": 0, "Sc": 0, "Ta": 0, "Ti": 0, "nitrogen": 13}, "nominal_atomic_percent": {"Si": 33.56, "Sr": 1.77, "O": 56.27, "N": 8.41}, "method": "One small cell of this glass, which a learned potential quenched from the melt. r²SCAN in the DFT code relaxed the atoms without spin, in a cell whose volume the potential had set, and HSE06 was run on the result. A gap lies between a cell's highest filled and lowest empty levels at Γ, so tail and defect states count. The formation energy is from the elements' crystals and O₂ and N₂ molecules, with no correction. The quench is many orders of magnitude faster than any real melt's, and the glass has no hydrogen or pores, so a deposited film may be denser or lighter. This composition may crystallise, unmix or lose nitrogen when it is really melted.", "check_against_measurements": "None of these values has been checked against measurements.", "atoms_in_the_cell": {"N": 6, "O": 44, "Si": 26, "Sr": 1}, "shows_crystalline_order": false, "formation_energy_ev_per_atom": -2.65, "r2scan_gap_ev": 4.12, "hse06_gap_ev": 5.085, "relaxation": {"converged": true, "steps": 6, "energy_change_ev": -0.083, "largest_force_left_ev_per_angstrom": 0.053}, "structure_from_the_learned_potential": {"cubic_cell_side_angstrom": 10.299, "positions_angstrom": {"N": [[4.272, 4.26, 8.963], [10.092, 8.733, 2.96], [7.296, 6.692, 6.077], [6.13, 1.331, 2.552], [1.709, 3.963, 8.791], [5.971, 3.006, 7.721]], "O": [[5.786, 9.012, 1.577], [0.129, 2.17, 2.625], [3.969, 9.744, 6.262], [6.415, 0.204, 7.169], [6.795, 4.959, 9.434], [0.181, 0.125, 0.897], [4.997, 5.573, 6.716], [3.044, 4.276, 1.119], [7.848, 4.198, 1.405], [0.218, 7.985, 10.274], [3.087, 5.068, 3.774], [7.029, 6.628, 1.249], [8.127, 0.197, 4.117], [6.088, 2.695, 0.315], [8.904, 7.895, 8.126], [1.988, 8.335, 1.923], [4.553, 0.059, 8.827], [5.454, 8.088, 7.62], [9.184, 8.566, 5.513], [3.906, 6.677, 1.777], [2.002, 2.84, 4.366], [2.391, 8.404, 4.52], [2.404, 1.206, 9.568], [8.339, 1.649, 1.035], [1.574, 0.318, 3.669], [0.488, 6.247, 8.039], [8.315, 8.875, 0.948], [2.44, 6.324, 10.032], [3.15, 8.758, 10.098], [1.789, 5.003, 6.097], [0.274, 2.54, 0.039], [4.453, 9.818, 3.65], [3.959, 0.496, 1.183], [0.614, 1.656, 7.8], [3.821, 3.478, 6.034], [6.449, 1.947, 5.309], [7.782, 2.854, 3.315], [7.562, 8.035, 3.343], [9.953, 3.904, 6.947], [8.372, 1.821, 7.138], [10.185, 1.749, 5.26], [5.343, 4.543, 2.573], [9.086, 5.91, 10.035], [4.891, 7.603, 5.095]], "Si": [[0.937, 4.781, 7.483], [0.896, 1.757, 3.978], [5.095, 0.056, 2.245], [2.882, 4.738, 9.843], [1.304, 2.309, 9.124], [9.927, 8.942, 1.188], [5.063, 9.672, 7.48], [7.697, 5.408, 0.375], [7.136, 2.603, 1.645], [9.868, 7.003, 9.146], [2.69, 4.131, 5.036], [3.885, 5.092, 2.316], [8.44, 7.672, 6.616], [7.12, 1.485, 3.912], [7.12, 8.163, 1.747], [3.467, 0.061, 10.013], [8.744, 9.006, 3.977], [9.85, 2.279, 6.751], [1.473, 9.021, 3.317], [9.925, 1.632, 1.179], [6.783, 1.767, 6.887], [5.834, 3.633, 9.349], [2.879, 7.509, 0.803], [5.678, 6.994, 6.412], [4.682, 4.09, 7.269], [3.921, 8.893, 4.861]], "Sr": [[7.169, 5.206, 3.772]]}}, "structure_relaxed_by_dft": {"cubic_cell_side_angstrom": 10.299, "positions_angstrom": {"N": [[4.269, 4.268, 8.949], [10.108, 8.711, 2.973], [7.29, 6.744, 6.08], [6.136, 1.336, 2.549], [1.709, 3.949, 8.811], [5.959, 2.979, 7.722]], "O": [[5.816, 9.022, 1.555], [0.1, 2.146, 2.651], [3.993, 9.745, 6.235], [6.428, 0.174, 7.154], [6.758, 4.967, 9.424], [0.181, 0.116, 0.915], [5.02, 5.543, 6.707], [3.094, 4.286, 1.119], [7.859, 4.202, 1.379], [0.239, 7.992, 10.246], [3.06, 5.068, 3.787], [7.007, 6.624, 1.249], [8.131, 0.206, 4.067], [6.08, 2.704, 0.318], [8.924, 7.935, 8.113], [1.959, 8.395, 1.88], [4.557, 0.091, 8.804], [5.436, 8.081, 7.631], [9.183, 8.607, 5.508], [3.847, 6.701, 1.804], [1.953, 2.856, 4.392], [2.413, 8.377, 4.485], [2.406, 1.194, 9.591], [8.333, 1.636, 1.038], [1.573, 0.314, 3.697], [0.461, 6.232, 8.031], [8.362, 8.85, 0.959], [2.44, 6.326, 10.024], [3.185, 8.748, 10.072], [1.785, 5.006, 6.124], [0.268, 2.524, 0.055], [4.471, 9.785, 3.627], [3.976, 0.489, 1.172], [0.628, 1.636, 7.819], [3.799, 3.462, 6.034], [6.499, 1.94, 5.317], [7.784, 2.869, 3.298], [7.573, 8.034, 3.331], [9.962, 3.876, 6.965], [8.376, 1.806, 7.196], [10.158, 1.723, 5.282], [5.336, 4.604, 2.615], [9.047, 5.947, 10.01], [4.886, 7.581, 5.105]], "Si": [[0.933, 4.76, 7.502], [0.872, 1.748, 4.002], [5.111, 0.055, 2.234], [2.892, 4.738, 9.851], [1.303, 2.289, 9.147], [9.971, 8.92, 1.198], [5.06, 9.662, 7.472], [7.667, 5.415, 0.356], [7.138, 2.608, 1.637], [9.861, 7.015, 9.134], [2.671, 4.137, 5.049], [3.877, 5.117, 2.341], [8.412, 7.749, 6.618], [7.128, 1.507, 3.899], [7.138, 8.157, 1.734], [3.48, 0.054, 10.004], [8.74, 9.015, 3.964], [9.853, 2.253, 6.782], [1.481, 9.028, 3.318], [9.916, 1.617, 1.2], [6.793, 1.745, 6.896], [5.824, 3.626, 9.344], [2.864, 7.521, 0.787], [5.666, 6.983, 6.428], [4.669, 4.061, 7.26], [3.931, 8.875, 4.849]], "Sr": [[7.201, 5.257, 3.729]]}}, "run_times": ["a learned potential's quench at 7 K/ps in LAMMPS, 4 melts to a run, 4 runs (402 atoms): 3,374 to 3,933 s each on 4 vCPUs (AMD EPYC).", "a learned potential's quench of 6 small cells in LAMMPS (77 atoms): 315 s on 4 vCPUs (AMD EPYC).", "r²SCAN relaxation, 6 runs (76 to 82 atoms): 20 to 42 s each on 16 vCPUs (AMD EPYC, Intel Xeon).", "r²SCAN single point, 6 runs (76 to 82 atoms): 5 to 26 s each on 16 vCPUs (AMD EPYC, Intel Xeon).", "HSE06 single point, 6 runs (76 to 82 atoms): 10 to 16 s each on 16 vCPUs (AMD EPYC, Intel Xeon)."]}